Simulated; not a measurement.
{"formula": "Ti2Mn12P7", "space_group": "P-6", "property": "magnetic ground state among collinear orders", "method": {"name": "r²SCAN", "program": "dft", "known_error": "On metals of V to Ni other than oxides and halides in our tests, it told rightly whether a magnet has a net moment or is an antiferromagnet in 82 of 96, made strong magnets' net moments 14% too large on average, and gave moments to 13 of 22 that have no magnetic order. Its competing phases and elements may have used any of our builds. Put on one zero, their energies agreed within 0.13 meV per atom in nine of ten, but about one magnetic run in fifty ended in another state."}, "notes": ["The moments are spins alone, and a site's is that within a sphere whose radius is about 0.4 of its atom's shortest bond.", "A label such as Ti1 counts that element's sites, in the structure's order.", "Plain r²SCAN's moments in the antiferromagnetic metals that we tested were about right where the measured ones are large, but 1 to 2 μB too high where those are about 2 μB or less. Plain r²SCAN also gives moments, small or large, to many metals that have no magnetic order.", "r²SCAN's large moments on Mn made several metals' volumes over 5% too large in our tests."], "caution": "Some of these results are doubtful; see the notes after them.", "values": {"magnetic_order": "antiferromagnetic", "kind_of_order_is_decided_in_this_method": true, "net_moment_μB_per_formula_unit": 0.0, "site_moments_μB": {"Ti1": [0.17, -0.17], "Ti2": [0.26, -0.26], "Mn1": [2.44, -2.44, 2.04, -2.04], "Mn2": [2.61, -2.61, 2.44, -2.44, 2.08, -2.08], "Mn3": [2.46, -2.46, 2.15, -2.15, 1.93, -1.93], "Mn4": [3.35, -3.35, 3.3, -3.3, 3.24, -3.24], "P2": [0.09, -0.09, 0.0], "P3": [0.09, -0.09, 0.0]}, "list_of_orders": [{"order": "the ground state's order (spins opposed in none of the Mn2–Mn3 pairs at 2.50 Å, 2/3 of the Mn1–Mn2 pairs at 2.67 Å, 2/3 of the Mn2–Mn4 pairs at 2.70 Å and 2/3 at 2.74 Å)", "energy_meV_per_magnetic_atom": -17.5}, {"order": "spins opposed in none of the Mn2–Mn3 pairs at 2.50 Å, none of the Mn1–Mn2 pairs at 2.67 Å, none of the Mn2–Mn4 pairs at 2.70 Å and 2/3 at 2.74 Å", "energy_meV_per_magnetic_atom": -12.9}, {"order": "spins opposed in none of the Mn2–Mn3 pairs at 2.50 Å, 2/3 of the Mn1–Mn2 pairs at 2.67 Å, none of the Mn2–Mn4 pairs at 2.70 Å and 2/3 at 2.74 Å", "energy_meV_per_magnetic_atom": -10.4}, {"order": "parallel spins on Mn1, Mn2, Mn3 and Mn4 with Ti2 opposed", "energy_meV_per_magnetic_atom": 0}, {"order": "spins opposed in all of the Mn2–Mn3 pairs at 2.50 Å, all of the Mn1–Mn2 pairs at 2.67 Å, none of the Mn2–Mn4 pairs at 2.70 Å and none at 2.74 Å", "energy_meV_per_magnetic_atom": 54}]}, "structure": {"cell": {"a": 9.387, "c": 3.443}, "sites": [["Ti", "1a", 0, 0, 0], ["Ti", "1d", "1/3", "2/3", 0.5], ["Mn", "3j", 0.0997, 0.3837, 0], ["Mn", "3j", 0.3879, 0.2209, 0], ["Mn", "3k", 0.0557, 0.7687, 0.5], ["Mn", "3k", 0.5265, 0.0974, 0.5], ["P", "1e", "2/3", "1/3", 0], ["P", "3j", 0.0928, 0.6219, 0], ["P", "3k", 0.2377, 0.0439, 0.5]], "relaxed_in": "r²SCAN", "starting_structure": "a guess, made by putting other elements into another crystal's structure, and relaxing or resizing it with learned potentials"}, "ground_state": {"method": "r²SCAN", "program": "dft", "energy_above_hull_meV_per_atom": 44}, "notes_on_the_results": {"notes": ["By their coarse meshes of k-points, the list's energies can be several meV off.", "Spins are parallel out to 2.54 Å, and opposed in 2/3 of the Mn1–Mn2 pairs at 2.66 Å and in none of the Mn1–Mn4 pairs at 2.71 Å.", "This is the lowest state found from 27 collinear starts. The list's distances and energies, per Mn, are from rougher runs with fewer k-points, on the structure relaxed from parallel spins. With the two compared states relaxed and with the full k-points, this state lies 32 meV per Mn below the state whose large Mn spins are parallel. The list leaves out further states, from −8.2 up.", "By our own fit to the orders' energies, the couplings compete. So a non-collinear order, which this search leaves out, is likely to be lower.", "In its magnetic order, a distortion strains the crystal by up to 0.5% and shifts atoms by up to 0.08 Å, which is averaged out in the structure that is given."]}}